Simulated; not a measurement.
{"material": "Ruddlesden–Popper Sr₅Hf₄O₁₃, stress-free", "wanted": "its energy against competing phases", "series": ["Ruddlesden–Popper Sr₅M₄O₁₃, stress-free: M changes", "Ruddlesden–Popper Srₙ₊₁HfₙO₃ₙ₊₁, stress-free: n changes", "Ruddlesden–Popper A₅Hf₄O₁₃, stress-free: A changes"], "method": "Plane-wave PAW DFT in VASP 6.6.1 (a patched build, r10), at 0 K and without spin, in a neutral periodic cell, Sr₁₀Hf₈O₂₆. It has a cutoff of 600 eV, mostly the GW potentials, a correction for Pulay stress, and 16 k-points, moved a quarter of a step off Γ. The learned potential PET-MAD searched for distortions from 34 shaken starts, and PBEsol relaxed its lowest 3 minima and went on from the lowest. Each functional relaxed the atoms and the lattice itself, and went on downhill wherever a vibration at Γ was unstable, alone or with a strain, whose stiffness was taken from the learned potential. So only distortions with this cell's period were tried. Each other phase has its own search and relaxations, in a cell and on a k-mesh of its own. HSE06's energies are for the r²SCAN+rVV10 structures, as PBEsol's on a fine k-mesh plus the hybrid's change from it on a coarse one.", "definitions": "A formula unit is that of the undoped host, Sr₅Hf₄O₁₃, with its share of any added or missing atoms. Energies have no zero-point or thermal part, and no surfaces. A cell's framework is the bonds of the cations on Hf's sites, up to 1.3 times each one's mean length. The cell counts as its phase while it keeps most of the ideal framework's bonds, gains few others, and keeps roughly its shape, so it may be tilted, distorted, or rebuilt around a dopant. Coordinations are Hoppe's effective ones. Other compounds of these elements, which weren't tried, may lie lower.", "known_errors": ["These energies have no check against measurements for such oxides.", "In four cases, finer k-meshes moved these energies by up to 1.5 meV per formula unit (6% of that difference), and HSE06's by up to 4 meV (1% of that one).", "The learned potential slightly favours polar forms. Of the first 135 cells that were searched again from another seed, two ended lower, by 1 and 4 meV per formula unit. "], "a_formula_unit_could_split_into": {"perovskite SrHfO₃": 4.0, "rock-salt SrO": 1.0}, "its energy over the compounds into which it could split, in meV per formula unit": {"r²SCAN+rVV10": 109.5, "PBEsol": 61.2, "LDA": 109.8, "HSE06": 43.6, "methods_agree_on_the_sign": "yes"}, "each_phase_in_r²SCAN+rVV10": {"Ruddlesden–Popper": {"space_group": "Cmc2_1", "a_b_c_A": [4.079, 4.079, 37.119], "volume_per_formula_unit_A3": 308.76, "mean_bond_A_and_coordination": {"Sr": [2.658, 7.5], "Hf": [2.077, 6.0]}, "framework's_bonds": {"ideal": 48, "lost": 0, "new": 0}, "largest_shift_from_an_ideal_site_A": 0.43, "HSE06_gap_eV": 5.85}, "perovskite SrHfO₃": {"space_group": "Pnma", "a_b_c_A": [4.078, 4.078, 4.071], "volume_per_formula_unit_A3": 67.69, "mean_bond_A_and_coordination": {"Sr": [2.687, 8.2], "Hf": [2.078, 6.0]}, "framework's_bonds": {"ideal": 24, "lost": 0, "new": 0}, "largest_shift_from_an_ideal_site_A": 0.41, "HSE06_gap_eV": 5.86}, "rock-salt SrO": {"space_group": "Fm-3m", "a_b_c_A": [5.142, 5.142, 5.142], "volume_per_formula_unit_A3": 33.99, "mean_bond_A_and_coordination": {"Sr": [2.571, 6.0]}, "framework's_bonds": {"ideal": 48, "lost": 0, "new": 0}, "largest_shift_from_an_ideal_site_A": 0.0, "HSE06_gap_eV": 4.81}}, "run_times": ["a search with the learned potential PET-MAD, 3 runs (16 to 44 atoms): 47 to 340 s each on 16 vCPUs (AMD EPYC).", "PBEsol relaxation in VASP, 4 runs (44 atoms): 628 to 1,235 s each on 32 vCPUs (AMD EPYC, Intel Xeon).", "PBEsol forces on displaced atoms in VASP, 12 runs (44 atoms): 1,148 to 3,702 s each on 32 vCPUs (AMD EPYC, Intel Xeon).", "r²SCAN+rVV10 relaxation in VASP (44 atoms): 2,472 s on 32 vCPUs (AMD EPYC).", "PBEsol permittivity and Born charges by perturbation theory in VASP, 2 runs (44 atoms): 4,191 to 5,481 s each on 32 vCPUs (AMD EPYC, Intel Xeon).", "r²SCAN+rVV10 forces on displaced atoms in VASP, 12 runs (44 atoms): 841 to 1,658 s each on 32 vCPUs (AMD EPYC, Intel Xeon).", "r²SCAN+rVV10 relaxation under constant forces in VASP, 2 runs (44 atoms): 2,460 to 2,561 s each on 32 vCPUs (AMD EPYC).", "r²SCAN+rVV10 levels on a fine mesh in VASP (44 atoms): 447 s on 32 vCPUs (Intel Xeon).", "PBEsol relaxation under constant forces in VASP, 2 runs (44 atoms): 745 to 1,010 s each on 32 vCPUs (AMD EPYC, Intel Xeon).", "PBEsol levels on a fine mesh in VASP, 2 runs (44 atoms): 475 to 619 s each on 32 vCPUs (AMD EPYC).", "LDA relaxation in VASP, 3 runs (44 atoms): 1,232 to 1,258 s each on 32 vCPUs (AMD EPYC).", "LDA forces on displaced atoms in VASP, 4 runs (44 atoms): 571 to 1,733 s each on 32 vCPUs (AMD EPYC, Intel Xeon).", "LDA permittivity and Born charges by perturbation theory in VASP (44 atoms): 3,493 s on 32 vCPUs (AMD EPYC).", "LDA relaxation under constant forces in VASP, 2 runs (44 atoms): 817 to 893 s each on 32 vCPUs (AMD EPYC).", "LDA levels on a fine mesh in VASP (44 atoms): 278 s on 32 vCPUs (Intel Xeon).", "HSE06 single point in VASP, 3 runs (16 to 44 atoms): 338 to 4,367 s each on 32 vCPUs (AMD EPYC).", "dielectric-dependent hybrid single point in VASP (44 atoms): 4,332 s on 32 vCPUs (AMD EPYC).", "PBEsol relaxation in VASP, 4 runs (16 to 20 atoms): 121 to 211 s each on 16 vCPUs (AMD EPYC, Intel Xeon).", "PBEsol forces on displaced atoms in VASP, 3 runs (16 to 20 atoms): 356 to 791 s each on 16 vCPUs (AMD EPYC, Intel Xeon).", "r²SCAN+rVV10 relaxation in VASP, 2 runs (16 to 20 atoms): 925 to 967 s each on 16 vCPUs (AMD EPYC).", "PBEsol permittivity and Born charges by perturbation theory in VASP, 2 runs (16 to 20 atoms): 544 to 752 s each on 16 vCPUs (AMD EPYC).", "r²SCAN+rVV10 forces on displaced atoms in VASP, 3 runs (16 to 20 atoms): 690 to 888 s each on 16 vCPUs (AMD EPYC).", "LDA relaxation in VASP, 2 runs (16 to 20 atoms): 299 to 301 s each on 16 vCPUs (AMD EPYC).", "LDA forces on displaced atoms in VASP, 4 runs (16 to 20 atoms): 120 to 584 s each on 16 vCPUs (AMD EPYC, Intel Xeon).", "PBEsol levels on a fine mesh in VASP, 2 runs (16 to 20 atoms): 141 to 229 s each on 16 vCPUs (AMD EPYC, Intel Xeon)."]}